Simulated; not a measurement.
{"formula": "CoPTe", "space_group": "Pmn2_1", "property": "orbital make-up of the electronic states", "method": {"name": "r²SCAN, with Löwdin's projections of the states", "program": "our DFT code", "known_error": "In our tests on 61 crystals, our DFT code and VASP agreed within 0.05 eV on a centre and 1 point on a share nine times in ten, but another choice of orbitals often changes a share by 10 to 60% of itself, and typically moves a centre by 0.1 eV, or by 0.3 for an early metal's d and 0.7 for a metal's p."}, "notes": ["Our DFT code projects the states on free atoms' orbitals, made orthogonal by Löwdin's method, and our own script averages over energy, so counts and shares are approximate.", "A shell's centre is the mean energy of the middle 80% of its filled states, over all its element's atoms, and its marks are the means around their 10% and 90% points. Its count includes its share of the bonds, so a formally empty shell has one too.", "Energies are from the Fermi level, and states are counted down to −12 eV, or −17 for P 3p, Te 5s and Te 5p. A shell may have gaps between its marks, so its centre is a mean and needn't be a level. Weight in a distant band can pull a mark far out, and the centre too.", "Densities of states are of both spins, and are converged to about 5%, except beside narrow peaks and in dips. Those at the Fermi level are averaged over about 0.1 eV, so beside a steep edge they take in its tail.", "The rest of the states lies in shells that aren't named, such as most elements' outer s, or in no orbital, as between the atoms. Most metals' empty p shells aren't projected on, so their neighbours' counts and shares take in part of that weight.", "These states are calculated without spin–orbit coupling, which would split Te 5p."], "caution": "The crystal's structure or ground state is in some doubt; see the notes after the results.", "structure": {"cell": {"a": 3.65, "b": 4.8, "c": 5.838}, "sites": [["Co", "2a", 0, 0.2837, 0], ["P", "2a", 0, 0.4691, 0.3599], ["Te", "2a", 0, 0.0434, 0.6203]], "relaxed_in": "r²SCAN", "starting_structure": "a guess, made by putting other elements into a known structure and scaling its cell"}, "values": {"filled_shells": {"Co 3d": {"electrons_per_atom": 7.9, "centre_eV": -2.42, "lower_mark_eV": -4.4, "upper_mark_eV": -1.4}, "P 3p": {"electrons_per_atom": 3.6, "centre_eV": -4.05, "lower_mark_eV": -7.8, "upper_mark_eV": -1.6}, "Te 5s": {"electrons_per_atom": 1.8, "centre_eV": -12.51, "lower_mark_eV": -14.5, "upper_mark_eV": -7.4}, "Te 5p": {"electrons_per_atom": 4.0, "centre_eV": -4.55, "lower_mark_eV": -8.5, "upper_mark_eV": -1.5}}, "states_at_the_fermi_level_per_eV_per_atom": 0.099, "mean_states_per_eV_per_atom_in_ranges_from_the_fermi_level": {"−1.5 to 0 eV": 0.36, "−0.3 to 0 eV": 0.072, "0 to 0.3 eV": 0.26, "0 to 1.5 eV": 0.52}, "shares_at_the_fermi_level_percent": {"Co 3d": 53, "Te 5p": 19, "P 3p": 16, "Te 5s": 5, "the rest": 9}, "states_at_the_fermi_level_per_eV_per_atom_of_its_element": {"Co 3d": 0.16, "P 3p": 0.046, "Te 5s": 0.013, "Te 5p": 0.056}}, "ground_state": {"method": "r²SCAN", "program": "our DFT code", "energy_above_hull_meV_per_atom": 103, "magnetic_order": "none"}, "notes_on_the_results": {"notes": ["Within 1.5 eV of the Fermi level the density of states, per eV and atom and averaged over about 0.1 eV, is highest (1.07) at the lower end of that range. Within 1.5 eV of the Fermi level it is lowest (0.066) at −0.15 eV.", "The remaining notes are on the crystal's structure and ground state.", "Another structure of this formula, one built by analogy with a form of CoPSe, in space group Pbca, lies 48 meV per atom below the crystal."]}, "run_times": {"this_property": ["Our DFT code, r²SCAN single point with density of states (6 atoms, 480 k-points, 2,772-point k-mesh for the density of states): 22 s on 16 vCPUs (AMD EPYC)."]}}